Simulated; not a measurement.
{"formula": "RaSi6N8", "space_group": "Imm2", "property": "band gap", "method": {"name": "HSE06, without phonons or spin–orbit coupling, but for the values that name the coupling", "program": "dft", "known_error": "In our tests on crystals other than halides to which it gave 4 to 6 eV, HSE06 missed 14 measured band gaps by 0.4 eV on average, nearly always too narrow, and 28 edges of absorption by as much, either way."}, "notes": ["HSE06's band edges were sought on its k-mesh, at points where the ground state's bands lie at or near their edges, and where its own levels pointed to a narrower gap. So a place that symmetry doesn't fix is usually taken from those bands, and is only rough.", "The change that spin–orbit coupling makes to the gap is from HSE06 made self-consistent with it.", "Coordinates of k are in the reciprocal axes of the conventional cell.", "The remaining notes are on the crystal's structure and ground state.", "Nearly all the compounds of Ra from which the hull is built are copies of like elements' compounds, so a missing competing phase is likelier than usual."], "values": {"band_gap_eV": 4.57, "gap_type": "indirect", "valence_top_at": "zone-boundary point k = (0.5, 0, 0.5)", "conduction_bottom_at": "near k = (0, 1, 0.17)", "least_direct_gap_eV": 4.95, "least_direct_gap_at": "zone-boundary point k = (0.5, 0, 0.5)", "band_gap_with_spin_orbit_eV": 4.57, "least_direct_gap_with_spin_orbit_eV": 4.95}, "structure": {"cell": {"a": 7.979, "b": 9.4, "c": 4.855}, "sites": [["Ra", "2a", 0, 0, 0], ["Si", "4d", 0, 0.3706, 0.515], ["Si", "8e", 0.1998, 0.3389, 1.0114], ["N", "4c", 0.2194, 0, 0.4601], ["N", "4d", 0, 0.3179, 0.8597], ["N", "8e", 0.1782, 0.296, 0.3614]], "relaxed_in": "r²SCAN", "starting_structure": "a guess, made by putting other elements into another crystal's structure, with its cell estimated from like compounds, by learned potentials and a fit to DFT's volumes"}, "ground_state": {"method": "r²SCAN", "program": "dft", "energy_above_hull_meV_per_atom": 0, "band_gap_eV": 3.83, "band_gap_with_spin_orbit_eV": 3.83, "magnetic_order": "none"}, "run_times": {"this_property": ["HSE06 single point with band energies, 2 runs (15 atoms, 32 k-points): 14 s (bands at 2 k-points) and 16 s (bands at 3 k-points) on 16 vCPUs.", "HSE06+SOC single point with band energies (15 atoms, 32 k-points, bands at 3 k-points): 5.7 min on 32 vCPUs (Intel Xeon).", "Together these used 3.2 vCPU-hours."]}}